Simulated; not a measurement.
{"title": "Ordered monolayers of R–COOH (R = 12,12,12-trifluorododecyl) on bare rutile SnO₂(110)", "method": "Plane-wave PAW DFT in VASP 6.6.1, at 0 K with no vibrations. rev-vdW-DF2 relaxed the structures, and r²SCAN+rVV10, optB88-vdW and BEEF-vdW are single points on those. The three vdW-DFs use VASP's recommended PAW datasets at 500 eV, and r²SCAN+rVV10 harder ones at 600 eV. The single points have real-space projectors, a dipole correction and on a metal a finer mesh of k-points than the relaxations. Smearing is Gaussian, of 0.15 eV on a metal and otherwise 0.03, and energies are extrapolated to none. At each density, rigid molecules with extended chains were packed from random starts, the learned potential PET-MAD-S with D3 relaxed and varied the best of those, and DFT relaxed the lowest few. The free molecule is the lowest of up to four conformers, with its chain extended. A second search on the potential began from the lowest arrangements of the heads and their protons that it had found with ethyl tails. Where a layer seemed to lie too high it had a further start, which was built from a like layer with another tail or on a like face, or came from a longer search on the potential.", "known_errors": "This kind of calculation missed our marks against measured monolayers, each of which was compared at its measured density, or else at the one with the lowest energy per molecule. For 33 layers the change of work function was off by 0.5 to 0.6 eV (69 to 87%, by the functional), mostly too negative, which is about as poor as guessing one value. Only 8 of those were measured from a clean face, and there rev-vdW-DF2 was off by 0.4 eV (56%). The tilts of 22 were off by 23° (109%), mostly too large. The thicknesses of 13 were off by 18%, and the densities of 18 by 19%, both mostly too small. The energies are unchecked. A second, harder search of 55 random layers found a packing over 0.1 eV lower for 3 of them, by up to 0.3 eV (16%). It moved their changes of work function, which depend strongly on the packing, by about 0.14 eV (12%) on average, and by up to 1.6 eV. Finer k-points moved 16 layers' energies by at most 0.02 eV (0.3% on average). The layer is a perfect crystal with at most three molecules in its cell, on a flat face. So small a cell can space the heads unevenly, which overstates a layer's crowding. A real layer has disordered chains, domains and pinholes, and may rebuild the face, as thiolates do on Cu, Ag and Au by binding adatoms. The search started from the stated form of the head, with acidic protons free to move, so another form may be lower. No barrier to forming the layer, or to its falling apart, was calculated. The energies leave out the entropy that a gas loses on binding, and any solvent, so they don't by themselves say which density forms. ", "face": {"name": "bare rutile SnO₂(110)", "made": "The slab was cut from the bulk crystal, with 4 trilayers, of which the lowest 2 are held. Its back is bare and relaxed. It keeps the lattice constants of r²SCAN+rVV10, and was relaxed again in each layer's own cell.", "caveat": "Binding on this face changes with the number of layers. On the bare slab, split water is bound about 0.1 eV (6%) more weakly than with five or six."}, "molecule": {"formula": "C₁₃H₂₃F₃O₂", "smiles": "OC(=O)CCCCCCCCCCCC(F)(F)F", "R": "12,12,12-trifluorododecyl"}, "equation": "R–COOH → RCOO* + H*", "notation": "* marks what is on the face, and a negative energy is downhill from the clean face and the gas. The H* is on one of the face's anions. A tilt is from the face's normal, and the thickness runs from the clean face's highest atom to each molecule's highest, both other than H, and is averaged over the cell's molecules. The change of work function is that of the vacuum level over the face, against that under the slab. It leaves out band bending.", "layers": [{"molecules_per_nm²": 4.66, "area_per_molecule_Å²": 21.5, "molecules_in_the_cell": 2, "k_points": "3×3", "energy_of_the_equation_per_molecule_eV": {"rev-vdW-DF2": -2.74, "r²SCAN+rVV10": -3.05, "optB88-vdW": -3.3, "BEEF-vdW": -2.24}, "energy_per_area_in_rev-vdW-DF2_eV_per_nm²": -12.8, "change_of_work_function_eV": {"rev-vdW-DF2": -0.35, "r²SCAN+rVV10": -0.41, "optB88-vdW": -0.34, "BEEF-vdW": -0.27}, "tilt_of_each_tail_degrees": [37, 37], "thickness_Å": 15.4, "gauche_bonds_within_the_cell's_tails": 0, "each_molecule's_bonds_to_the_face_Å": ["O–Sn 2.17, O–Sn 2.17", "none"], "packings_relaxed_with_the_potential": 480, "DFT's_other_packings_above_it_eV_per_molecule": [0.19, 0.31], "notes_on_the_results": {"doubts": ["Not every molecule has a bond to the face, going by distances.", "Protons moved as it relaxed. In each cell the molecules have given 1 to the face, where by the equation they give 2. The values are of the relaxed structure."]}}, {"molecules_per_nm²": 3.11, "area_per_molecule_Å²": 32.2, "molecules_in_the_cell": 2, "k_points": "2×3", "energy_of_the_equation_per_molecule_eV": {"rev-vdW-DF2": -3.29, "r²SCAN+rVV10": -3.65, "optB88-vdW": -3.83, "BEEF-vdW": -2.81}, "energy_per_area_in_rev-vdW-DF2_eV_per_nm²": -10.2, "change_of_work_function_eV": {"rev-vdW-DF2": -1.19, "r²SCAN+rVV10": -1.23, "optB88-vdW": -1.18, "BEEF-vdW": -1.11}, "tilt_of_each_tail_degrees": [57, 57], "thickness_Å": 11.1, "gauche_bonds_within_the_cell's_tails": 0, "each_molecule's_bonds_to_the_face_Å": ["O–Sn 2.15", "O–Sn 2.15, O–Sn 2.18"], "packings_relaxed_with_the_potential": 480, "DFT's_other_packings_above_it_eV_per_molecule": [0.03, 0.09, 0.13]}, {"molecules_per_nm²": 2.33, "area_per_molecule_Å²": 42.9, "molecules_in_the_cell": 1, "k_points": "3×3", "energy_of_the_equation_per_molecule_eV": {"rev-vdW-DF2": -3.43, "r²SCAN+rVV10": -3.86, "optB88-vdW": -3.94, "BEEF-vdW": -3.07}, "energy_per_area_in_rev-vdW-DF2_eV_per_nm²": -8.0, "change_of_work_function_eV": {"rev-vdW-DF2": -1.06, "r²SCAN+rVV10": -1.13, "optB88-vdW": -1.06, "BEEF-vdW": -1.0}, "tilt_of_each_tail_degrees": [66], "thickness_Å": 9.6, "gauche_bonds_within_the_cell's_tails": 0, "each_molecule's_bonds_to_the_face_Å": ["O–Sn 2.16, O–Sn 2.20"], "packings_relaxed_with_the_potential": 240, "DFT's_other_packings_above_it_eV_per_molecule": [0.01, 0.08]}], "between_the_densities": {"molecules_per_nm²_with_the_lowest_energy_per_molecule": {"rev-vdW-DF2": 2.33, "r²SCAN+rVV10": 2.33, "optB88-vdW": 2.33, "BEEF-vdW": 2.33}, "one_density_is_within_0.05_eV_of_the_lowest_in_every_method": true, "energy_of_each_added_molecule_eV": {"from 2.33 to 3.11 per nm²": {"rev-vdW-DF2": -2.9, "r²SCAN+rVV10": -3.0, "optB88-vdW": -3.5, "BEEF-vdW": -2.0}, "from 3.11 to 4.66 per nm²": {"rev-vdW-DF2": -1.7, "r²SCAN+rVV10": -1.8, "optB88-vdW": -2.2, "BEEF-vdW": -1.1}}, "note": "An added molecule's energy is a small difference between two layers, which magnifies their errors several times."}, "structure_of_one_layer": {"molecules_per_nm²": 3.11, "cell_Å": [[-9.087, 1.833, 0.0], [1.224, -7.332, 0.0], [0.0, 0.0, 48.0]], "atoms_Å": ["O -4.55 0.92 1.00 held", "Sn -2.62 -1.83 2.57 held", "Sn -2.01 -5.50 2.16 held", "O -2.03 0.10 2.29 held", "O -3.22 -3.77 2.29 held", "O -4.55 0.92 3.62 held", "O -2.62 -1.83 4.56 held", "Sn -4.55 0.92 5.63 held", "Sn -3.93 -2.75 5.90 held", "O -2.76 -4.42 5.74 held", "O -1.26 -6.58 5.75 held", "O -2.62 -1.83 7.17 held", "O -4.53 0.90 7.77", "Sn -2.62 -1.84 9.26", "Sn -2.00 -5.50 9.09", "O -2.05 0.14 9.24", "O -3.17 -3.82 9.13", "O -4.55 0.96 10.43", "O 0.04 -0.03 11.34", "Sn -4.55 0.89 12.50", "Sn -3.95 -2.81 12.67", "O -2.71 -4.49 12.74", "O -1.27 -6.62 12.56", "O -2.62 -1.83 13.98", "O -0.70 -4.58 1.00 held", "Sn -0.00 -0.00 2.57 held", "Sn 0.61 -3.67 2.16 held", "O -7.27 -3.56 2.29 held", "O -0.60 -1.94 2.29 held", "O -0.70 -4.58 3.62 held", "O -0.00 0.00 4.56 held", "Sn -0.70 -4.58 5.63 held", "Sn -1.31 -0.92 5.90 held", "O -0.14 -2.59 5.74 held", "O -7.72 -2.91 5.75 held", "O -0.00 -0.00 7.17 held", "O -0.68 -4.60 7.78", "Sn 0.01 -0.01 9.26", "Sn 0.62 -3.68 9.10", "O -7.30 -3.53 9.21", "O -0.56 -1.99 9.18", "O -0.72 -4.56 10.47", "O -5.17 -3.75 11.26", "Sn -0.67 -4.62 12.55", "Sn -1.29 -0.96 12.61", "O -0.08 -2.62 12.78", "O -7.70 -2.91 12.50", "O -0.04 0.04 14.01", "O -7.17 -0.92 1.00 held", "Sn -5.24 -3.67 2.57 held", "Sn -5.86 -0.00 2.16 held", "O -4.65 -1.73 2.29 held", "O -5.84 -5.60 2.29 held", "O -7.17 -0.92 3.62 held", "O -5.24 -3.67 4.56 held", "Sn -7.17 -0.92 5.63 held", "Sn -6.56 -4.58 5.90 held", "O -6.61 1.08 5.74 held", "O -5.10 -1.08 5.75 held", "O -5.24 -3.67 7.17 held", "O -7.16 -0.94 7.77", "Sn -5.23 -3.68 9.24", "Sn -5.85 -0.01 9.10", "O -4.67 -1.69 9.20", "O -5.81 -5.66 9.14", "O -7.19 -0.90 10.44", "O -2.56 -1.96 11.32", "Sn -7.11 -0.95 12.52", "Sn -6.49 -4.57 12.67", "O -6.61 1.04 12.51", "O -5.05 -1.10 12.36", "O -5.26 -3.64 13.95", "O -0.34 -5.01 14.64", "C -0.62 -4.27 15.68", "O -1.43 -3.32 15.69", "C 0.10 -4.62 16.97", "C 1.34 -5.50 16.86", "C 2.12 -5.52 18.17", "C 3.40 -6.35 18.15", "C 4.14 -6.29 19.49", "C 5.44 -7.08 19.54", "C 6.13 -6.98 20.90", "C 7.43 -7.77 20.99", "C 8.11 -7.67 22.36", "C 9.39 -8.50 22.45", "C 10.05 -8.37 23.82", "C 11.25 -9.27 23.99", "F 12.17 -9.12 22.97", "F 10.91 -10.59 24.00", "F 11.93 -9.02 25.15", "H 0.35 -3.66 17.44", "H -0.65 -5.09 17.64", "H 1.99 -5.13 16.05", "H 1.06 -6.54 16.59", "H 2.37 -4.48 18.45", "H 1.46 -5.89 18.98", "H 3.16 -7.40 17.90", "H 4.06 -5.99 17.33", "H 3.46 -6.65 20.29", "H 4.35 -5.23 19.73", "H 6.12 -6.71 18.75", "H 5.24 -8.14 19.30", "H 5.44 -7.34 21.68", "H 6.33 -5.92 21.13", "H 8.14 -7.42 20.21", "H 7.23 -8.84 20.76", "H 7.40 -8.00 23.14", "H 8.33 -6.61 22.58", "H 10.09 -8.17 21.66", "H 9.16 -9.56 22.25", "H 9.35 -8.62 24.63", "H 10.40 -7.33 23.99", "O -4.78 0.52 14.60", "C -5.58 -0.32 15.15", "O -6.66 -0.81 14.65", "C -5.19 -0.82 16.52", "C -3.76 -0.45 16.94", "C -3.24 -1.34 18.07", "C -1.76 -1.11 18.37", "C -1.22 -2.04 19.45", "C 0.28 -1.87 19.71", "C 0.82 -2.85 20.75", "C 2.32 -2.70 21.03", "C 2.80 -3.64 22.13", "C 4.26 -3.44 22.52", "C 4.69 -4.43 23.61", "C 6.10 -4.25 24.08", "F 6.31 -3.02 24.67", "F 7.01 -4.33 23.05", "F 6.48 -5.19 24.99", "H -5.94 -0.47 17.25", "H -5.30 -1.92 16.47", "H -3.71 0.61 17.22", "H -3.10 -0.58 16.06", "H -3.84 -1.18 18.99", "H -3.37 -2.40 17.78", "H -1.19 -1.26 17.44", "H -1.60 -0.05 18.67", "H -1.41 -3.08 19.15", "H -1.77 -1.88 20.40", "H 0.48 -0.83 20.05", "H 0.84 -1.98 18.76", "H 0.62 -3.88 20.41", "H 0.27 -2.72 21.70", "H 2.53 -1.65 21.32", "H 2.90 -2.89 20.10", "H 2.65 -4.69 21.81", "H 2.17 -3.49 23.03", "H 4.41 -2.40 22.88", "H 4.91 -3.57 21.63", "H 4.61 -5.47 23.24", "H 4.04 -4.34 24.50", "H -0.53 0.76 14.48", "H -2.15 -2.48 14.64"]}, "run_times": ["rev-vdW-DF2 relaxation of a molecule in VASP, with the learned potential PET-MAD-S choosing the steps, 2 runs (41 atoms): 472 to 849 s each on 32 vCPUs (AMD EPYC).", "single points of a molecule in VASP, in rev-vdW-DF2, optB88-vdW, BEEF-vdW (41 atoms): 527 s on 32 vCPUs (AMD EPYC).", "single points of a molecule in VASP, in r²SCAN+rVV10 (41 atoms): 388 s on 32 vCPUs (Intel Xeon).", "search over packings with the learned potential PET-MAD-S and D3, 12 runs (70 to 154 atoms): 881 to 2,134 s each on 32 vCPUs (AMD EPYC, Intel Xeon).", "rev-vdW-DF2 relaxation in VASP, with the learned potential PET-MAD-S choosing the steps, 13 runs (72 to 154 atoms): 536 to 1,601 s each on 32 vCPUs (AMD EPYC, Intel Xeon).", "rev-vdW-DF2 relaxation in VASP, with the learned potential PET-MAD-S choosing the steps, 4 runs (48 atoms): 612 to 896 s each on 16 vCPUs (AMD EPYC, Intel Xeon).", "single points in VASP, in rev-vdW-DF2, optB88-vdW, BEEF-vdW, 4 runs (72 to 154 atoms): 441 to 2,953 s each on 32 vCPUs (AMD EPYC, Intel Xeon).", "single points in VASP, in r²SCAN+rVV10, 5 runs (48 to 154 atoms): 900 to 2,732 s each on 32 vCPUs (AMD EPYC, Intel Xeon).", "single points in VASP, in rev-vdW-DF2, with spin, 3 runs (89 to 154 atoms): 695 to 986 s each on 32 vCPUs (AMD EPYC, Intel Xeon).", "single points in VASP, in rev-vdW-DF2, optB88-vdW, BEEF-vdW (48 atoms): 1,268 s on 16 vCPUs (Intel Xeon).", "search over packings with the learned potential PET-MAD-S and D3, 6 runs (59 to 89 atoms): 271 to 424 s each on 16 vCPUs (AMD EPYC, Intel Xeon)."]}